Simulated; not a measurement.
{"series": "Clusters of 3 atoms on TiN(111), with a full layer of O in the places of the next N, and H on one O in three", "what_changes": "the metal", "about": "These values are gathered from the members' own records, and the series may have further members that aren't given here. A pair of members is compared in the methods that have both. The methods disagree on it if two put it in opposite orders, each by more than any stated margin, and it's otherwise too close to tell if one is within that margin. Signs are counted likewise. A percentage is null where the mean size is within the margin. Agreement between methods doesn't show that they're right.", "quantities": [{"quantity": "heaped less flat, for the whole cluster (positive if flat is lower), in eV", "methods_and_checks": ["Slab DFT in our DFT code, on the lowest flat and heaped clusters that a search with learned potentials and DFT found. Each semilocal method relaxed those, and any hybrid's or VASP's values are single points. A positive binding is a gain. One that breaks or much stretches a bond of the slab counts as reacted, and is used only where no other was found, or where most clusters react. A cluster is heaped if an atom sits on top of others, or stands over 1.2 Å above one and clearly further from the slab, so an upright one counts. Any other is called flat, and can be tilted, puckered or even three-dimensional. Either may be a saddle. This method missed our own marks against measurements. In r²SCAN+rVV10, dimers' binding on metals had a median error of 47% (0.09 eV; always guessing the measured median gives 34%), too strong in 6 of 14, with the right sign in 10 of 11 changes over 0.1 eV. Lone atoms' binding, nearly all on metals, had a median error of 26% (0.53 eV; always guessing the measured median gives 15%), too strong in 21 of 26, with the right sign in 48 of 62 changes over 0.1 eV. Whether the flat cluster of six is the lower gave the observed wetting in 50 of 59 pairs, and wrongly said 'wets' in 9 and 'does not wet' in 0, while guessing that metals alone are wetted gets 50. No nitride, silica or passivated face was among these. The search can miss a form's lowest cluster, and the slab, its mesh or a sheet's cell can be too small. A search of twice the effort from another seed, on 25 random pairs whose surface mostly stays intact, ended over 0.1 eV lower for 8 of 129 structures and as much higher for 1 (by at most 1.2 eV, or 11% of that one's binding against free atoms). It found 6 forms that the first hadn't, and missed 3. With a denser mesh (and a metal one layer thicker) or a wider sheet, the binding per atom of 12 clusters of four against free atoms moved by at most 0.09 eV (2%). Heaped less flat moved by at most 0.11 eV (10% of its mean size), but for one case whose new search missed the lowest heap, by 2.0 eV."], "members": [{"member": "Co", "note": "A reacted structure lies 2.5 eV lower in r²SCAN+rVV10. Its own record lists doubts.", "r²SCAN+rVV10": -0.53, "RPBE": -0.59}, {"member": "Cu", "note": "In RPBE its lone adatom is another, from a wider search. Its own record lists doubts.", "r²SCAN+rVV10": -0.85, "RPBE": -1.27, "PBEsol": -0.89}, {"member": "Ir", "note": "A reacted structure lies 2.5 eV lower in r²SCAN+rVV10. Its own record lists doubts.", "r²SCAN+rVV10": -0.89, "RPBE": -0.92, "PBEsol": -0.31}, {"member": "Mo", "note": "Its flat form's atoms differ in height by 1.2 Å, so that form isn't a level layer. A reacted structure lies 2.0 eV lower in r²SCAN+rVV10. Its own record lists doubts.", "r²SCAN+rVV10": -0.01, "RPBE": 0.02, "PBEsol": 0.0}, {"member": "Rh", "note": "A reacted structure lies 2.2 eV lower in r²SCAN+rVV10. Its own record lists doubts.", "r²SCAN+rVV10": -0.31, "RPBE": -0.91, "PBEsol": -0.12}, {"member": "Ru", "note": "A reacted structure lies 1.8 eV lower in r²SCAN+rVV10. Its own record lists doubts.", "r²SCAN+rVV10": -0.73, "RPBE": -1.38, "PBEsol": -0.5}, {"member": "W", "note": "Its flat form's atoms differ in height by 1.2 Å, so that form isn't a level layer. A reacted structure lies 3.4 eV lower in r²SCAN+rVV10. Its own record lists doubts.", "r²SCAN+rVV10": -0.01, "RPBE": 0.03, "PBEsol": 0.01}], "agreement": {"margin": 0.05, "RPBE against r²SCAN+rVV10": {"on_each_member's_sign": {"agree": 5, "disagree": 0, "too_close_to_tell": 2}, "on_each_pair's_order": {"agree": 15, "disagree": 3, "too_close_to_tell": 3}, "mean_difference": -0.241, "mean_absolute_difference_as_percent_of_the_mean_size": 55.0, "mean_absolute_difference_in_changes_between_members_as_percent_of_their_mean_size": 78.5}, "PBEsol against r²SCAN+rVV10": {"on_each_member's_sign": {"agree": 4, "disagree": 0, "too_close_to_tell": 2}, "on_each_pair's_order": {"agree": 12, "disagree": 1, "too_close_to_tell": 2}, "mean_difference": 0.165, "mean_absolute_difference_as_percent_of_the_mean_size": 38.2, "mean_absolute_difference_in_changes_between_members_as_percent_of_their_mean_size": 53.5}}}, {"quantity": "binding per atom, against lone adatoms, in eV", "methods_and_checks": ["Slab DFT in our DFT code, on the lowest flat and heaped clusters that a search with learned potentials and DFT found. Each semilocal method relaxed those, and any hybrid's or VASP's values are single points. A positive binding is a gain. One that breaks or much stretches a bond of the slab counts as reacted, and is used only where no other was found, or where most clusters react. A cluster is heaped if an atom sits on top of others, or stands over 1.2 Å above one and clearly further from the slab, so an upright one counts. Any other is called flat, and can be tilted, puckered or even three-dimensional. Either may be a saddle. This method missed our own marks against measurements. In r²SCAN+rVV10, dimers' binding on metals had a median error of 47% (0.09 eV; always guessing the measured median gives 34%), too strong in 6 of 14, with the right sign in 10 of 11 changes over 0.1 eV. Lone atoms' binding, nearly all on metals, had a median error of 26% (0.53 eV; always guessing the measured median gives 15%), too strong in 21 of 26, with the right sign in 48 of 62 changes over 0.1 eV. Whether the flat cluster of six is the lower gave the observed wetting in 50 of 59 pairs, and wrongly said 'wets' in 9 and 'does not wet' in 0, while guessing that metals alone are wetted gets 50. No nitride, silica or passivated face was among these. The search can miss a form's lowest cluster, and the slab, its mesh or a sheet's cell can be too small. A search of twice the effort from another seed, on 25 random pairs whose surface mostly stays intact, ended over 0.1 eV lower for 8 of 129 structures and as much higher for 1 (by at most 1.2 eV, or 11% of that one's binding against free atoms). It found 6 forms that the first hadn't, and missed 3. With a denser mesh (and a metal one layer thicker) or a wider sheet, the binding per atom of 12 clusters of four against free atoms moved by at most 0.09 eV (2%). Heaped less flat moved by at most 0.11 eV (10% of its mean size), but for one case whose new search missed the lowest heap, by 2.0 eV."], "members": [{"member": "Co", "note": "A reacted structure lies 2.5 eV lower in r²SCAN+rVV10. Its own record lists doubts.", "r²SCAN+rVV10": 0.68, "RPBE": 0.91}, {"member": "Cu", "note": "In RPBE its lone adatom is another, from a wider search. Its own record lists doubts.", "r²SCAN+rVV10": 1.09, "RPBE": 1.13, "PBEsol": 1.03}, {"member": "Ir", "note": "A reacted structure lies 2.5 eV lower in r²SCAN+rVV10. Its own record lists doubts.", "r²SCAN+rVV10": 2.38, "RPBE": 2.37}, {"member": "Mo", "note": "Its flat form's atoms differ in height by 1.2 Å, so that form isn't a level layer. A reacted structure lies 2.0 eV lower in r²SCAN+rVV10. Its own record lists doubts.", "r²SCAN+rVV10": 1.23, "RPBE": 1.35, "PBEsol": 1.01}, {"member": "Rh", "note": "A reacted structure lies 2.2 eV lower in r²SCAN+rVV10. Its own record lists doubts.", "r²SCAN+rVV10": 0.91, "RPBE": 1.16, "PBEsol": 0.82}, {"member": "Ru", "note": "A reacted structure lies 1.8 eV lower in r²SCAN+rVV10. Its own record lists doubts.", "r²SCAN+rVV10": 1.38, "RPBE": 1.67, "PBEsol": 1.0}, {"member": "W", "note": "Its flat form's atoms differ in height by 1.2 Å, so that form isn't a level layer. A reacted structure lies 3.4 eV lower in r²SCAN+rVV10. Its own record lists doubts.", "r²SCAN+rVV10": 1.43, "PBEsol": 1.15}], "agreement": {"margin": 0.04, "RPBE against r²SCAN+rVV10": {"on_each_member's_sign": {"agree": 6, "disagree": 0}, "on_each_pair's_order": {"agree": 14, "disagree": 0, "too_close_to_tell": 1}, "mean_difference": 0.153, "mean_absolute_difference_as_percent_of_the_mean_size": 12.3, "mean_absolute_difference_in_changes_between_members_as_percent_of_their_mean_size": 22.3}, "PBEsol against r²SCAN+rVV10": {"on_each_member's_sign": {"agree": 5, "disagree": 0}, "on_each_pair's_order": {"agree": 7, "disagree": 0, "too_close_to_tell": 3}, "mean_difference": -0.206, "mean_absolute_difference_as_percent_of_the_mean_size": 17.1, "mean_absolute_difference_in_changes_between_members_as_percent_of_their_mean_size": 62.4}}}, {"quantity": "energy per atom over the bulk metal, in eV", "methods_and_checks": ["Slab DFT in our DFT code, on the lowest flat and heaped clusters that a search with learned potentials and DFT found. Each semilocal method relaxed those, and any hybrid's or VASP's values are single points. A positive binding is a gain. One that breaks or much stretches a bond of the slab counts as reacted, and is used only where no other was found, or where most clusters react. A cluster is heaped if an atom sits on top of others, or stands over 1.2 Å above one and clearly further from the slab, so an upright one counts. Any other is called flat, and can be tilted, puckered or even three-dimensional. Either may be a saddle. This method missed our own marks against measurements. In r²SCAN+rVV10, dimers' binding on metals had a median error of 47% (0.09 eV; always guessing the measured median gives 34%), too strong in 6 of 14, with the right sign in 10 of 11 changes over 0.1 eV. Lone atoms' binding, nearly all on metals, had a median error of 26% (0.53 eV; always guessing the measured median gives 15%), too strong in 21 of 26, with the right sign in 48 of 62 changes over 0.1 eV. Whether the flat cluster of six is the lower gave the observed wetting in 50 of 59 pairs, and wrongly said 'wets' in 9 and 'does not wet' in 0, while guessing that metals alone are wetted gets 50. No nitride, silica or passivated face was among these. The search can miss a form's lowest cluster, and the slab, its mesh or a sheet's cell can be too small. A search of twice the effort from another seed, on 25 random pairs whose surface mostly stays intact, ended over 0.1 eV lower for 8 of 129 structures and as much higher for 1 (by at most 1.2 eV, or 11% of that one's binding against free atoms). It found 6 forms that the first hadn't, and missed 3. With a denser mesh (and a metal one layer thicker) or a wider sheet, the binding per atom of 12 clusters of four against free atoms moved by at most 0.09 eV (2%). Heaped less flat moved by at most 0.11 eV (10% of its mean size), but for one case whose new search missed the lowest heap, by 2.0 eV."], "members": [{"member": "Co", "note": "A reacted structure lies 2.5 eV lower in r²SCAN+rVV10. Its own record lists doubts.", "r²SCAN+rVV10": 2.44, "RPBE": 2.38}, {"member": "Cu", "note": "In RPBE its lone adatom is another, from a wider search. Its own record lists doubts.", "r²SCAN+rVV10": 1.82, "RPBE": 1.42, "PBEsol": 1.8}, {"member": "Ir", "note": "A reacted structure lies 2.5 eV lower in r²SCAN+rVV10. Its own record lists doubts.", "r²SCAN+rVV10": 3.82, "RPBE": 3.4, "PBEsol": 4.06}, {"member": "Mo", "note": "Its flat form's atoms differ in height by 1.2 Å, so that form isn't a level layer. A reacted structure lies 2.0 eV lower in r²SCAN+rVV10. Its own record lists doubts.", "r²SCAN+rVV10": 3.5, "RPBE": 3.15, "PBEsol": 3.54}, {"member": "Rh", "note": "A reacted structure lies 2.2 eV lower in r²SCAN+rVV10. Its own record lists doubts.", "r²SCAN+rVV10": 3.12, "RPBE": 2.72, "PBEsol": 3.35}, {"member": "Ru", "note": "A reacted structure lies 1.8 eV lower in r²SCAN+rVV10. Its own record lists doubts.", "r²SCAN+rVV10": 3.58, "RPBE": 3.28, "PBEsol": 3.99}, {"member": "W", "note": "Its flat form's atoms differ in height by 1.2 Å, so that form isn't a level layer. A reacted structure lies 3.4 eV lower in r²SCAN+rVV10. Its own record lists doubts.", "r²SCAN+rVV10": 4.41, "RPBE": 3.97, "PBEsol": 4.34}], "agreement": {"margin": 0.04, "RPBE against r²SCAN+rVV10": {"on_each_member's_sign": {"agree": 7, "disagree": 0}, "on_each_pair's_order": {"agree": 21, "disagree": 0}, "mean_difference": -0.339, "mean_absolute_difference_as_percent_of_the_mean_size": 10.4, "mean_absolute_difference_in_changes_between_members_as_percent_of_their_mean_size": 13.0}, "PBEsol against r²SCAN+rVV10": {"on_each_member's_sign": {"agree": 6, "disagree": 0}, "on_each_pair's_order": {"agree": 15, "disagree": 0}, "mean_difference": 0.138, "mean_absolute_difference_as_percent_of_the_mean_size": 5.0, "mean_absolute_difference_in_changes_between_members_as_percent_of_their_mean_size": 22.3}}}]}